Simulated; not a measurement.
{"series": "The size of W on a site of In in crystals with a gap, at the charge +3", "what_changes": "the host", "about": "These values are gathered from the members' own records, and the series may have further members that aren't given here. A pair of members is compared in the methods that have both. The methods disagree on it if two put it in opposite orders, each by more than any stated margin, and it's otherwise too close to tell if one is within that margin. Signs are counted likewise. A percentage is null where the mean size is within the margin. Agreement between methods doesn't show that they're right.", "quantities": [{"quantity": "the relaxation volume with the Fermi level tied to the conduction band's edge, in Å³", "methods_and_checks": ["Plane-wave PAW DFT, from supercells' stresses, with each method on its own lattice. Against measurements, and as a share of their mean size, HSE06 missed the volumes of 12 dopants in Si, Ge, GaAs and diamond by 20% on average, the pressure shifts of 16 levels in Si, Ge, GaAs and InP by 19%, and the traceless dipoles of 6 defects in Si and diamond by 26%, with every clear sign right. Most of those levels' shifts are largely the band's own. No other host was checked, and so no oxide or nitride."], "members": [{"member": "bixbyite In2O3", "note": "This volume probably depends on the supercell.", "HSE06": 19.0, "DD-r²SCAN": 17.9, "r²SCAN": 17.5}, {"member": "crystalline InGaZnO4 with Ga and Zn ordered", "note": "The search had doubts of its own about this state, such as a rearranged host or a poor fit to a point charge.", "HSE06": 22.0, "DD-r²SCAN": 20.3, "r²SCAN": 19.4}], "agreement": {"margin": 0.7, "all methods": {"on_each_member's_sign": {"agree": 2, "disagree": 0}, "on_each_pair's_order": {"agree": 1, "disagree": 0}}, "DD-r²SCAN against HSE06": {"on_each_member's_sign": {"agree": 2, "disagree": 0}, "on_each_pair's_order": {"agree": 1, "disagree": 0}, "mean_difference": -1.4, "mean_absolute_difference_as_percent_of_the_mean_size": 6.8, "mean_absolute_difference_in_changes_between_members_as_percent_of_their_mean_size": 20.0}, "r²SCAN against HSE06": {"on_each_member's_sign": {"agree": 2, "disagree": 0}, "on_each_pair's_order": {"agree": 1, "disagree": 0}, "mean_difference": -2.05, "mean_absolute_difference_as_percent_of_the_mean_size": 10.0, "mean_absolute_difference_in_changes_between_members_as_percent_of_their_mean_size": 36.7}}}]}